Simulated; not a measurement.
{"formula": "HfCrAs2", "space_group": "P-3m1", "property": "plasma frequency and Fermi velocity", "method": {"name": "r²SCAN", "program": "The DFT code and BoltzTraP2 26.3.1", "known_error": "In our tests on 28 metals, its plasma frequencies missed the measured ones by 13% in the median and were mostly too high, most of all in the magnets Fe and FeSn, at 1.7 and 2.6 times the measured."}, "notes": ["BoltzTraP2 interpolated the bands from 1176 irreducible k-points. The sums over the Fermi surface are at 300 K, without spin–orbit coupling. The plasma frequency is Drude's, unscreened. All electrons are taken to have one mean free path λ, which isn't calculated. Correlations that make electrons heavier are left out.", "These are the figures of the magnetic order that is given, and can change much with that order.", "The remaining notes are on the crystal's structure and ground state.", "r²SCAN can give a metal moments that are too large, or that the real one lacks, and can choose the wrong order."], "structure": {"cell": {"a": 3.708, "c": 6.211}, "sites": [["Hf", "1a", 0, 0, 0], ["Cr", "1b", 0, 0, 0.5], ["As", "2d", "1/3", "2/3", 0.2709]], "relaxed_in": "r²SCAN", "starting_structure": "a guess, made by putting other elements into another crystal's structure, and relaxing or resizing it with learned potentials"}, "values": {"plasma_frequency_eV": 3.0, "rms_fermi_velocity_1e5_m_per_s": 4.21, "resistivity_times_mean_free_path_1e-16_ohm_m2": 24.5, "lowest_plasma_frequency_eV": 2.22, "highest_plasma_frequency_eV": 3.32, "resistivity_times_mean_free_path_along_best_axis_1e-16_ohm_m2": 19.4, "resistivity_times_mean_free_path_along_worst_axis_1e-16_ohm_m2": 52.3}, "ground_state": {"method": "r²SCAN", "program": "dft", "energy_above_hull_meV_per_atom": 0, "magnetic_order": "antiferromagnetic"}, "notes_on_the_results": {"notes": ["The plasma frequency is 3.32 eV in the ab plane and 2.22 along c, with a root mean square of 3.00. On their own k-mesh, these sums have 0.36 states per eV and atom at the Fermi level.", "The resistivity times λ is 19.4 × 10⁻¹⁶ Ω m² in the ab plane and 52.3 along c, with a harmonic mean of 24.5."]}, "run_times": {"this_property": ["r²SCAN single point with band energies, 8 runs (8 atoms, 1,800 k-points, spin-polarised): from 28 s (bands at 77 k-points) to 50 s (bands at 320 k-points) on 16 vCPUs (AMD EPYC), summing to 5.3 min.", "BoltzTraP2, band interpolation and Boltzmann transport, 4 runs (8 atoms, 10 bands): from 5 s (77 irreducible k-points) to 12 s (1,176 irreducible k-points) on 4 vCPUs (Intel Xeon), summing to 28 s.", "Together these used 86 vCPU-minutes."]}}